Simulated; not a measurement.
{"series": "Si in place of Al at the dislocations of Al", "what_changes": "the dislocation", "about": "These values are gathered from the members' own records, and the series may have further members that aren't given here. A pair of members is compared in the methods that have both. The methods disagree on it if two put it in opposite orders, each by more than any stated margin, and it's otherwise too close to tell if one is within that margin. Signs are counted likewise. A percentage is null where the mean size is within the margin. Agreement between methods doesn't show that they're right.", "quantities": [{"quantity": "the binding energy at the best place found, in eV (positive for attraction)", "methods_and_checks": ["Plane-wave PAW DFT, on periodic arrays of dislocations 1 to 4 nm apart. PBEsol relaxed the structures, or RPBE those of Fe, Co and Ni, and the other methods are single points. This kind of calculation narrowly missed its check against measurements. r²SCAN gave 9 of 13 bindings within a factor of 1.5 (median error 18%), while H in Al, N in Fe, O in Ta and Ag in Al were 36 to 70% too weak. Differences between like cases had 13 of 16 signs right, but a median error of 53%, where 50% was allowed. That covers only the hosts Al, Fe, Ni, Cu, Ag, Ta and W."], "members": [{"member": "1/2⟨110⟩ 60° dislocation", "PBEsol": 0.15, "r²SCAN": 0.2, "RPBE": 0.14}, {"member": "1/2⟨110⟩ edge dislocation", "PBEsol": 0.16, "r²SCAN": 0.2, "RPBE": 0.15}], "agreement": {"margin": 0.03, "all methods": {"on_each_member's_sign": {"agree": 2, "disagree": 0}, "on_each_pair's_order": {"agree": 0, "disagree": 0, "too_close_to_tell": 1}}, "r²SCAN against PBEsol": {"on_each_member's_sign": {"agree": 2, "disagree": 0}, "on_each_pair's_order": {"agree": 0, "disagree": 0, "too_close_to_tell": 1}, "mean_difference": 0.045, "mean_absolute_difference_as_percent_of_the_mean_size": 29.0, "mean_absolute_difference_in_changes_between_members_as_percent_of_their_mean_size": null}, "RPBE against PBEsol": {"on_each_member's_sign": {"agree": 2, "disagree": 0}, "on_each_pair's_order": {"agree": 0, "disagree": 0, "too_close_to_tell": 1}, "mean_difference": -0.01, "mean_absolute_difference_as_percent_of_the_mean_size": 6.5, "mean_absolute_difference_in_changes_between_members_as_percent_of_their_mean_size": null}}}]}